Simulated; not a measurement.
{"material": "P31c Si₃N₄(10-10) on Fm-3m Tl₂PtCl₆(110)", "family": "junctions of semiconductors and insulators", "design": {"substrate": "Tl2PtCl6", "film": "Si3N4 P31c", "fit": 1}, "method": "One abrupt interface between two stoichiometric slabs in vacuum, at 0 K, with the film strained to the substrate. Indices are on the axes of each space group's standard setting. Each crystal was relaxed beforehand in r²SCAN+rVV10 in VASP. The learned potential PET-MAD ranked its faces and endings, and with D3 chose the arrangement, and but for magnetic metals and some other magnets set the film's thinning and inner displacements and each slab's far face, which DFT holds as they are. r²SCAN+rVV10 in our DFT code (PAW, 480 eV, dipole correction) relaxed up to 6 Å on each side of the interface, and the same atoms of each slab alone, for up to three pairs of endings. The values are those of the pair with the highest work of separation less the cost of its two cuts, which is the potential's less what the bare slabs gain in DFT. Band edges are those of the unstrained bulk crystals in HSE06, plus any spin–orbit shift from r²SCAN in VASP, lined up by the atoms' potentials in each slab's middle, and followed to the interface along any field there.", "check_against_measurements": {"summary": "The valence offsets were compared with published measurements on 103 pairs, whatever face was measured, and the conduction offsets on 40, many of them derived from measured gaps. They were 0.91 and 0.93 eV off (root mean square). Half of the valence offsets were within 0.38 eV, but 19 missed by over 1 eV, and the worst by 3.9 eV. Sorted afterwards, those with a face that is said to be made neutral by a partly filled plane, or with a warning of a field, did no better than predicting no change, and those with a gap of over 6 eV were about 1.2 eV off. The work and the dipole are unchecked. About a fifth of the library was added after this comparison: most of its magnets, ordered alloys and semimetals, every crystal of over 24 atoms, and those with Pr, Nd or a noble gas.", "properties": {"valence offset": {"bar": "missed, with a mean error in a change of 0.92 eV, against a bar of 0.35 and 1.76 for predicting no change", "least_change_taken_as_resolved": "0.95 eV"}, "conduction offset": {"bar": "missed, with a mean error in a change of 0.70 eV, against a bar of 0.35 and 1.42 for predicting no change", "least_change_taken_as_resolved": "0.95 eV"}}}, "known_limit": "Our DFT code often warns that a k-mesh, which is shifted off Γ, lacks the crystal's symmetry. For 107 bulk crystals with that warning, the HSE06 gaps were within 0.1 eV of VASP's. Its effect on the slabs is untested.", "warnings": ["Only those faces of Si₃N₄ that have small cells were tried, so it may have one of lower energy.", "Nothing tests how far the two crystals would react in time, or whether this interface could be grown. Other faces, endings or oxygen contents can give very different values."], "caution": "Some of these results are doubtful; see the notes after them.", "substrate": {"formula": "Tl2PtCl6", "space_group": "Fm-3m", "lattice_lengths_A": [9.698, 9.698, 9.698], "face": "(110)", "cells_in_the_ending": 1, "outer_planes_before_relaxing": "Cl₂, Tl₂PtCl₂ at 1.6 Å (the cut goes through a plane of Cl₄, and leaves it partly filled, with Cl₂)", "on_the_relaxed_bare_face": "each element's outermost atom lies at a depth of 0.0 Å for Cl, 1.6 Å for Pt and 1.7 Å for Tl", "hse06_gap_eV": 2.56, "r2scan_rvv10_gap_without_spin_orbit_coupling_eV": 1.67, "spin_orbit_coupling_included": true, "bare_ionisation_energy_eV": 7.72, "bare_electron_affinity_eV": 5.16}, "film": {"formula": "Si3N4", "space_group": "P31c", "lattice_lengths_A": [7.744, 7.744, 5.614], "face": "(10-10)", "cells_in_the_ending": 1, "outer_planes_before_relaxing": "Si, SiN at 0.7 Å, N₄ at 1.2 Å, Si at 1.7 Å (the cut goes through a plane of Si₂, and leaves it partly filled, with Si)", "on_the_relaxed_bare_face": "each element's outermost atom lies at a depth of 0.0 Å for Si and 0.2 Å for N", "note": "The lattice lengths are the unstrained crystal's, and the bare levels the strained film's.", "hse06_gap_eV": 6.14, "r2scan_rvv10_gap_without_spin_orbit_coupling_eV": 5.31, "spin_orbit_coupling_included": false, "bare_ionisation_energy_eV": 6.7, "bare_electron_affinity_eV": 0.56}, "fit": "3 cells of Si₃N₄(10-10) on 2 of Tl₂PtCl₆(110), with [1-213] along [001], in 133.0 Å² and 360 atoms; the film is strained by +2.2% and −0.3% in the plane and −0.7% along its normal", "values": {"valence_offset_eV": 0.45, "conduction_offset_eV": 4.04, "work_of_separation_J_per_m2": 0.48, "shortest_distance_across_A": 2.04, "interface_dipole_eV": -0.57, "alignment": "staggered (type II), with the lower conduction edge in Tl₂PtCl₆ and the higher valence edge in Si₃N₄"}, "standard_errors": {}, "definitions": {"valence_offset_eV": "The film's valence edge less the substrate's.", "conduction_offset_eV": "The film's conduction edge less the substrate's.", "work_of_separation_J_per_m2": "The energy to part the interface into two relaxed slabs, with the film still strained.", "shortest_distance_across_A": "The shortest distance between an atom of the substrate and one of the film.", "interface_dipole_eV": "How far joining raises the film's levels against the substrate's, from where a common vacuum level puts them."}, "search": ["the learned potential PET-MAD, with D3's dispersion, relaxed 32 placings of 2 pairs of endings, and has a work of separation of 0.64 J/m² for this one", "Tl₂PtCl₆ ends, before relaxing and in one cell of its face, in Cl₂, Tl₂PtCl₂ at 1.6 Å (the cut goes through a plane of Cl₄, and leaves it partly filled, with Cl₂)", "Si₃N₄ ends, before relaxing and in one cell of its face, in Si, SiN at 0.7 Å, N₄ at 1.2 Å, Si at 1.7 Å (the cut goes through a plane of Si₂, and leaves it partly filled, with Si)"], "other_endings": ["in the same DFT with Si₃N₄ ending in N₂, Si₂N at 0.5 Å, Si at 1.1 Å, Si at 1.7 Å (the cut goes through a plane of N₄, and leaves it partly filled, with N₂), which ranks 0.46 J/m² behind: valence offset +0.03 eV, conduction offset +3.62 eV, dipole +1.11 eV and work of separation 0.51 J/m², with a bare ionisation energy of 8.80 eV for Si₃N₄ and Si–Cl nearest across (its joined cell's furthest atom, of Cl, moved 1.59 Å; less sure, for states deep in a bare slab's gap, a rearranged joined cell and a rearranged bare slab)"], "bonding": "shortest distance across 2.04 Å (Si–Cl, the film's atom first); contacts within 1.17 times their covalent radii and 0.7 Å of both atoms' shortest: Si–Cl 2.3 per nm² at 2.04–2.15 Å", "structure": {"cell_A": [[0.0, 9.698, 0.0], [-13.714, 0.0, 0.0], [0.0, 0.0, 56.0]], "symbols": "Cl Cl Tl Tl Pt Cl Cl Cl Cl Cl Cl Tl Tl Pt Cl Cl Cl Cl Cl Cl Tl Tl Pt Cl Cl Cl Cl Cl Cl Tl Tl Pt Cl Cl Cl Cl Cl Cl Tl Tl Pt Cl Cl Cl Cl Cl Cl Tl Tl Pt Cl Cl Cl Cl Cl Cl Tl Tl Pt Cl Cl Cl Cl Cl Cl Tl Tl Pt Cl Cl Cl Cl Cl Cl Tl Tl Pt Cl Cl Cl Cl Cl Cl Tl Tl Pt Cl Cl Cl Cl Cl Cl Tl Tl Pt Cl Cl Cl Cl Cl Cl Tl Tl Pt Cl Cl Cl Cl Si Si N N N N N Si Si Si Si N N N N N N Si Si Si Si N N N N N Si Si Si Si N N N N N Si Si Si Si N N N N N N Si Si Si Si N N N N N Si Si Si Si N N N N N Si Si Si Si N N N N N N Si Si Si Si N N N N N Si Si Si Si N N N N N Si Si Si Si N N N N N N Si Si Si Si N N N N N Si Si Si Si N N N N N Si Si Si Si N N N N N N Si Si Si Si N N N N N Si Si Si Si N N N N N Si Si Si Si N N N N N N Si Si Si Si N N N N N Si Si Si Si N N N N N Si Si Si Si N N N N N N Si Si Si Si N N N N N Si Si Si Si N N N N N Si Si Si Si N N N N N N Si Si Si Si N N N N N Si Si Si Si N N N N N Si Si Si Si N N N N N N Si Si Si Si N N N N N Si Si", "substrate_atoms": 108, "positions_from_the_learned_potential_A": [[-5.09, 4.83, 7.37], [-1.78, 4.84, 7.37], [-6.86, 7.18, 9.05], [-6.85, 2.53, 9.08], [-3.43, 4.85, 9.0], [-3.43, 2.51, 9.03], [-3.44, 7.18, 9.01], [-1.79, 4.85, 10.67], [-5.07, 4.85, 10.67], [-1.66, 9.7, 10.85], [-5.2, 0.0, 10.85], [-3.43, 2.43, 12.49], [-3.42, 7.27, 12.48], [-6.86, 9.7, 12.5], [-6.86, 7.37, 12.5], [-6.86, 2.33, 12.5], [-5.21, 0.0, 14.15], [-1.65, 0.0, 14.15], [-5.07, 4.85, 14.29], [-1.78, 4.85, 14.29], [-6.86, 7.27, 15.93], [-6.86, 2.42, 15.93], [-3.43, 4.85, 15.93], [-3.43, 2.52, 15.93], [-3.43, 7.18, 15.93], [-1.78, 4.85, 17.58], [-5.07, 4.85, 17.58], [-1.65, 0.0, 17.71], [-5.21, 0.0, 17.71], [-3.43, 2.42, 19.36], [-3.43, 7.27, 19.36], [-6.86, 0.0, 19.36], [-6.86, 7.37, 19.36], [-6.86, 2.33, 19.36], [-5.21, 0.0, 21.01], [-1.65, 0.0, 21.01], [-5.07, 4.85, 21.14], [-1.78, 4.85, 21.14], [-6.97, 7.29, 22.69], [-6.88, 2.48, 22.68], [-3.42, 4.88, 22.78], [-3.4, 2.55, 22.86], [-3.44, 7.21, 22.72], [-1.73, 4.94, 24.42], [-5.1, 4.89, 24.43], [-1.43, 9.57, 24.58], [-5.24, 0.1, 24.54], [-3.3, 2.76, 26.25], [-3.45, 7.27, 25.78], [-6.91, 0.09, 26.18], [-6.93, 7.45, 26.13], [-6.85, 2.42, 26.31], [-4.98, 9.61, 27.66], [-1.94, 9.59, 27.72], [-11.95, 4.83, 7.37], [-8.63, 4.84, 7.37], [-13.71, 7.18, 9.05], [-13.71, 2.53, 9.08], [-10.29, 4.85, 9.0], [-10.28, 2.51, 9.03], [-10.29, 7.18, 9.01], [-8.64, 4.85, 10.67], [-11.93, 4.85, 10.67], [-8.51, 9.7, 10.85], [-12.06, 0.0, 10.85], [-10.29, 2.43, 12.49], [-10.28, 7.27, 12.48], [-0.0, 9.7, 12.5], [-13.71, 7.37, 12.5], [-0.0, 2.33, 12.5], [-12.07, 0.0, 14.15], [-8.5, 0.0, 14.15], [-11.93, 4.85, 14.29], [-8.64, 4.85, 14.29], [-13.71, 7.27, 15.93], [-13.71, 2.42, 15.93], [-10.29, 4.85, 15.93], [-10.29, 2.52, 15.93], [-10.29, 7.18, 15.93], [-8.64, 4.85, 17.58], [-11.93, 4.85, 17.58], [-8.5, 0.0, 17.71], [-12.07, 0.0, 17.71], [-10.29, 2.42, 19.36], [-10.29, 7.27, 19.36], [-13.71, 0.0, 19.36], [-13.71, 7.37, 19.36], [-13.71, 2.33, 19.36], [-12.07, 0.0, 21.01], [-8.5, 0.0, 21.01], [-11.93, 4.85, 21.14], [-8.64, 4.85, 21.14], [-13.58, 7.29, 22.65], [-13.69, 2.41, 22.77], [-10.29, 4.87, 22.82], [-10.33, 2.52, 22.88], [-10.26, 7.19, 22.77], [-8.65, 4.85, 24.48], [-11.94, 4.91, 24.48], [-8.52, 0.16, 24.58], [-11.9, 9.34, 24.97], [-10.47, 2.4, 26.0], [-10.06, 7.22, 27.51], [-13.66, 9.59, 26.4], [-0.38, 5.87, 27.59], [-13.68, 2.37, 26.3], [-12.28, 9.2, 28.18], [-8.54, 0.14, 27.84], [-2.9, 7.94, 48.63], [-13.3, 7.58, 48.0], [-13.2, 5.92, 48.5], [-1.34, 7.91, 48.17], [-12.09, 8.57, 48.37], [-8.51, 0.23, 48.17], [-11.2, 1.38, 47.82], [-9.58, 1.5, 47.56], [-12.37, 2.35, 47.04], [-1.48, 7.95, 46.36], [-11.9, 9.6, 47.09], [-13.2, 0.99, 46.39], [-13.55, 7.68, 46.2], [-9.26, 1.77, 45.89], [-11.61, 3.41, 45.88], [-11.23, 6.23, 45.88], [-10.79, 9.12, 45.76], [-0.95, 1.05, 45.46], [-12.89, 6.36, 45.36], [-10.05, 0.69, 44.82], [-11.78, 3.15, 44.2], [-8.88, 9.64, 43.8], [-11.13, 1.59, 43.82], [-0.84, 0.67, 43.73], [-12.78, 6.38, 43.65], [-1.67, 7.56, 43.34], [-2.02, 9.25, 43.09], [-0.31, 1.98, 42.71], [-0.31, 6.83, 42.52], [-11.16, 1.17, 42.15], [-10.82, 9.18, 41.89], [-12.78, 1.53, 41.58], [-9.99, 2.29, 41.5], [-11.14, 6.46, 41.4], [-13.46, 8.02, 41.38], [-11.78, 8.03, 40.99], [-0.94, 8.79, 40.39], [-12.93, 1.55, 39.85], [-0.99, 5.89, 39.82], [-1.76, 7.46, 39.59], [-11.28, 1.42, 39.31], [-11.59, 8.28, 39.29], [-0.16, 0.2, 39.29], [-8.99, 9.5, 39.27], [-13.19, 5.84, 38.98], [-3.28, 7.51, 38.75], [-10.64, 9.63, 38.72], [-12.37, 7.18, 38.19], [-0.35, 9.64, 37.58], [-11.17, 6.4, 37.2], [-13.42, 8.07, 37.17], [-3.12, 7.14, 37.07], [-10.5, 9.62, 36.99], [-13.1, 1.1, 36.68], [-13.45, 2.79, 36.43], [-2.6, 8.45, 36.05], [-11.74, 0.36, 35.86], [-13.44, 7.64, 35.49], [-13.1, 5.95, 35.23], [-1.34, 8.01, 34.97], [-12.26, 8.75, 34.84], [-8.86, 9.67, 34.76], [-11.17, 1.56, 34.77], [-9.51, 1.54, 34.37], [-12.38, 2.3, 33.74], [-1.46, 8.06, 33.24], [-12.39, 9.1, 33.12], [-13.17, 0.98, 32.95], [-13.53, 7.85, 32.72], [-0.24, 5.0, 32.68], [-2.39, 6.73, 32.68], [-11.32, 6.05, 32.36], [-10.94, 9.11, 32.19], [-0.95, 1.08, 32.01], [-13.01, 6.32, 32.14], [-10.08, 0.75, 31.52], [-11.96, 3.09, 30.94], [-8.9, 9.45, 30.81], [-10.8, 1.84, 30.38], [-0.76, 0.47, 30.47], [-12.86, 6.29, 30.4], [-1.75, 7.5, 29.95], [-1.92, 9.2, 29.88], [-0.63, 6.19, 29.59], [-7.47, 1.47, 48.63], [-4.15, 1.11, 48.0], [-4.06, 9.15, 48.5], [-5.91, 1.45, 48.17], [-2.95, 2.11, 48.37], [-13.09, 3.46, 48.17], [-2.06, 4.61, 47.82], [-0.44, 4.73, 47.56], [-3.22, 5.58, 47.04], [-6.05, 1.49, 46.36], [-2.75, 3.14, 47.09], [-4.06, 4.23, 46.39], [-4.4, 1.22, 46.2], [-0.11, 5.01, 45.89], [-2.47, 6.65, 45.88], [-2.09, 9.47, 45.88], [-1.64, 2.65, 45.76], [-5.52, 4.28, 45.46], [-3.75, 9.59, 45.36], [-0.91, 3.92, 44.82], [-2.64, 6.38, 44.2], [-13.45, 3.18, 43.8], [-1.98, 4.82, 43.82], [-5.41, 3.9, 43.73], [-3.64, 9.62, 43.65], [-6.24, 1.1, 43.34], [-6.59, 2.79, 43.09], [-4.88, 5.21, 42.71], [-4.88, 0.36, 42.52], [-2.02, 4.4, 42.15], [-1.67, 2.71, 41.89], [-3.63, 4.77, 41.58], [-0.84, 5.52, 41.5], [-2.0, 9.69, 41.4], [-4.32, 1.56, 41.38], [-2.63, 1.56, 40.99], [-5.51, 2.33, 40.39], [-3.78, 4.78, 39.85], [-5.56, 9.13, 39.82], [-6.33, 0.99, 39.59], [-2.13, 4.65, 39.31], [-2.45, 1.82, 39.29], [-4.73, 3.43, 39.29], [-13.56, 3.04, 39.27], [-4.04, 9.07, 38.98], [-7.85, 1.04, 38.75], [-1.5, 3.16, 38.72], [-3.22, 0.71, 38.19], [-4.92, 3.18, 37.58], [-2.03, 9.64, 37.2], [-4.28, 1.61, 37.17], [-7.7, 0.67, 37.07], [-1.35, 3.15, 36.99], [-3.96, 4.33, 36.68], [-4.3, 6.02, 36.43], [-7.17, 1.98, 36.05], [-2.6, 3.6, 35.86], [-4.3, 1.17, 35.49], [-3.96, 9.18, 35.23], [-5.92, 1.56, 34.94], [-3.17, 2.33, 34.82], [-13.43, 3.21, 34.76], [-2.03, 4.81, 34.78], [-0.36, 4.77, 34.35], [-3.17, 5.6, 33.73], [-6.03, 1.51, 33.21], [-3.29, 2.72, 33.1], [-3.93, 4.33, 32.8], [-4.39, 1.43, 32.66], [-4.7, 8.33, 32.68], [-6.98, 0.16, 32.72], [-2.08, 9.56, 32.72], [-1.8, 2.61, 32.25], [-5.02, 4.83, 31.46], [-3.7, 9.64, 32.16], [-0.93, 3.91, 31.43], [-2.65, 6.41, 30.98], [-13.51, 3.11, 30.52], [-1.71, 5.08, 30.42], [-5.26, 3.77, 30.21], [-3.61, 9.53, 30.38], [-6.32, 1.09, 30.17], [-6.44, 2.74, 30.59], [-5.19, 9.58, 29.76], [-12.04, 4.71, 48.63], [-8.73, 4.35, 48.0], [-8.63, 2.68, 48.5], [-10.48, 4.68, 48.17], [-7.52, 5.34, 48.37], [-3.94, 6.69, 48.17], [-6.63, 7.84, 47.82], [-5.01, 7.97, 47.56], [-7.79, 8.82, 47.04], [-10.63, 4.72, 46.36], [-7.33, 6.37, 47.09], [-8.63, 7.46, 46.39], [-8.97, 4.45, 46.2], [-4.68, 8.24, 45.89], [-7.04, 0.18, 45.88], [-6.66, 3.0, 45.88], [-6.22, 5.89, 45.76], [-10.09, 7.52, 45.46], [-8.32, 3.12, 45.36], [-5.48, 7.16, 44.82], [-7.21, 9.61, 44.2], [-4.31, 6.41, 43.8], [-6.56, 8.06, 43.82], [-9.98, 7.14, 43.73], [-8.21, 3.15, 43.65], [-10.82, 4.33, 43.34], [-11.16, 6.02, 43.09], [-9.45, 8.45, 42.71], [-9.46, 3.6, 42.52], [-6.59, 7.64, 42.15], [-6.24, 5.95, 41.89], [-8.21, 8.0, 41.58], [-5.42, 8.76, 41.5], [-6.57, 3.22, 41.4], [-8.89, 4.79, 41.38], [-7.21, 4.79, 40.99], [-10.08, 5.56, 40.39], [-8.36, 8.01, 39.85], [-10.14, 2.66, 39.82], [-10.9, 4.23, 39.59], [-6.7, 7.89, 39.31], [-7.02, 5.05, 39.29], [-9.3, 6.66, 39.29], [-4.42, 6.27, 39.27], [-8.61, 2.61, 38.98], [-12.42, 4.28, 38.75], [-6.07, 6.4, 38.72], [-7.8, 3.94, 38.19], [-9.49, 6.41, 37.58], [-6.6, 3.17, 37.2], [-8.85, 4.84, 37.17], [-12.27, 3.9, 37.07], [-5.92, 6.38, 36.99], [-8.53, 7.56, 36.68], [-8.88, 9.25, 36.43], [-11.74, 5.21, 36.05], [-7.17, 6.83, 35.86], [-8.87, 4.4, 35.49], [-8.53, 2.71, 35.23], [-10.5, 4.78, 34.92], [-7.72, 5.55, 34.81], [-4.27, 6.46, 34.75], [-6.59, 8.02, 34.76], [-4.91, 8.02, 34.34], [-7.78, 8.77, 33.74], [-10.65, 4.73, 33.18], [-7.82, 5.91, 33.07], [-8.54, 7.5, 32.81], [-8.97, 4.63, 32.68], [-9.34, 1.81, 32.7], [-11.59, 3.36, 32.65], [-6.7, 2.85, 32.4], [-6.33, 5.91, 32.18], [-9.66, 8.0, 31.49], [-8.35, 3.12, 32.22], [-5.48, 7.27, 31.51], [-7.25, 9.6, 31.03], [-4.3, 6.28, 30.79], [-6.22, 8.34, 30.39], [-9.94, 7.0, 30.18], [-8.2, 3.09, 30.41], [-10.92, 4.31, 30.04], [-11.15, 5.96, 30.56], [-9.77, 3.11, 29.95]], "relaxed_positions_A": [[-5.09, 4.83, 7.37], [-1.78, 4.84, 7.37], [-6.86, 7.18, 9.05], [-6.85, 2.53, 9.08], [-3.43, 4.85, 9.0], [-3.43, 2.51, 9.03], [-3.44, 7.18, 9.01], [-1.79, 4.85, 10.67], [-5.07, 4.85, 10.67], [-1.66, 9.7, 10.85], [-5.2, 0.0, 10.85], [-3.43, 2.43, 12.49], [-3.42, 7.27, 12.48], [-6.86, 9.7, 12.5], [-6.86, 7.37, 12.5], [-6.86, 2.33, 12.5], [-5.21, 0.0, 14.15], [-1.65, 0.0, 14.15], [-5.07, 4.85, 14.29], [-1.78, 4.85, 14.29], [-6.86, 7.27, 15.93], [-6.86, 2.42, 15.93], [-3.43, 4.85, 15.93], [-3.43, 2.52, 15.93], [-3.43, 7.18, 15.93], [-1.78, 4.85, 17.58], [-5.07, 4.85, 17.58], [-1.65, 0.0, 17.71], [-5.21, 0.0, 17.71], [-3.43, 2.42, 19.36], [-3.43, 7.27, 19.36], [-6.86, 0.0, 19.36], [-6.86, 7.37, 19.36], [-6.86, 2.33, 19.36], [-5.21, 0.0, 21.01], [-1.65, 0.0, 21.01], [-5.07, 4.85, 21.14], [-1.78, 4.85, 21.14], [-6.98, 7.26, 22.79], [-6.93, 2.51, 22.82], [-3.42, 4.89, 22.78], [-3.38, 2.56, 22.85], [-3.46, 7.21, 22.71], [-1.75, 4.97, 24.4], [-5.07, 4.9, 24.44], [-1.51, 9.47, 24.62], [-5.24, 0.03, 24.5], [-3.06, 2.62, 26.02], [-3.43, 7.26, 25.82], [-6.89, 0.07, 26.16], [-6.93, 7.44, 26.16], [-6.79, 2.39, 26.22], [-4.97, 9.63, 27.61], [-1.88, 9.73, 27.76], [-11.95, 4.83, 7.37], [-8.63, 4.84, 7.37], [-13.71, 7.18, 9.05], [-13.71, 2.53, 9.08], [-10.29, 4.85, 9.0], [-10.28, 2.51, 9.03], [-10.29, 7.18, 9.01], [-8.64, 4.85, 10.67], [-11.93, 4.85, 10.67], [-8.51, 9.7, 10.85], [-12.06, 0.0, 10.85], [-10.29, 2.43, 12.49], [-10.28, 7.27, 12.48], [-0.0, 9.7, 12.5], [-13.71, 7.37, 12.5], [-0.0, 2.33, 12.5], [-12.07, 0.0, 14.15], [-8.5, 0.0, 14.15], [-11.93, 4.85, 14.29], [-8.64, 4.85, 14.29], [-13.71, 7.27, 15.93], [-13.71, 2.42, 15.93], [-10.29, 4.85, 15.93], [-10.29, 2.52, 15.93], [-10.29, 7.18, 15.93], [-8.64, 4.85, 17.58], [-11.93, 4.85, 17.58], [-8.5, 0.0, 17.71], [-12.07, 0.0, 17.71], [-10.29, 2.42, 19.36], [-10.29, 7.27, 19.36], [-13.71, 0.0, 19.36], [-13.71, 7.37, 19.36], [-13.71, 2.33, 19.36], [-12.07, 0.0, 21.01], [-8.5, 0.0, 21.01], [-11.93, 4.85, 21.14], [-8.64, 4.85, 21.14], [-13.57, 7.3, 22.71], [-13.67, 2.41, 22.97], [-10.29, 4.87, 22.81], [-10.34, 2.53, 22.86], [-10.25, 7.19, 22.74], [-8.65, 4.86, 24.45], [-11.92, 4.91, 24.45], [-8.53, 0.14, 24.6], [-11.99, 9.24, 24.92], [-10.91, 2.14, 26.23], [-10.05, 7.26, 27.6], [-13.71, 9.41, 26.39], [-0.36, 5.94, 27.56], [-13.79, 2.69, 26.13], [-12.24, 9.38, 28.15], [-8.49, 0.15, 27.84], [-2.9, 7.94, 48.64], [-13.29, 7.58, 48.01], [-13.2, 5.92, 48.5], [-1.33, 7.92, 48.18], [-12.08, 8.58, 48.37], [-8.51, 0.23, 48.17], [-11.2, 1.38, 47.82], [-9.58, 1.5, 47.57], [-12.36, 2.35, 47.04], [-1.48, 7.96, 46.36], [-11.89, 9.6, 47.09], [-13.19, 1.0, 46.4], [-13.54, 7.69, 46.2], [-9.25, 1.78, 45.89], [-11.6, 3.42, 45.88], [-11.23, 6.24, 45.89], [-10.78, 9.12, 45.77], [-0.94, 1.05, 45.47], [-12.89, 6.36, 45.37], [-10.05, 0.69, 44.83], [-11.78, 3.15, 44.21], [-8.87, 9.64, 43.81], [-11.12, 1.6, 43.82], [-0.83, 0.68, 43.73], [-12.78, 6.39, 43.65], [-1.67, 7.57, 43.35], [-2.01, 9.26, 43.09], [-0.3, 1.98, 42.72], [-0.31, 6.83, 42.53], [-11.15, 1.17, 42.15], [-10.81, 9.18, 41.9], [-12.77, 1.54, 41.59], [-9.98, 2.29, 41.5], [-11.14, 6.46, 41.41], [-13.46, 8.02, 41.39], [-11.77, 8.03, 41.0], [-0.94, 8.8, 40.39], [-12.92, 1.55, 39.86], [-0.99, 5.9, 39.82], [-1.75, 7.46, 39.6], [-11.27, 1.42, 39.31], [-11.59, 8.28, 39.29], [-0.16, 0.2, 39.29], [-8.98, 9.51, 39.27], [-13.18, 5.84, 38.98], [-3.27, 7.51, 38.76], [-10.63, 9.63, 38.72], [-12.36, 7.18, 38.19], [-0.34, 9.65, 37.59], [-11.17, 6.41, 37.2], [-13.42, 8.08, 37.18], [-3.12, 7.14, 37.07], [-10.49, 9.62, 36.99], [-13.1, 1.1, 36.69], [-13.44, 2.79, 36.43], [-2.59, 8.45, 36.06], [-11.74, 0.37, 35.86], [-13.44, 7.64, 35.49], [-13.1, 5.95, 35.24], [-1.34, 8.03, 34.95], [-12.26, 8.76, 34.84], [-8.85, 9.67, 34.75], [-11.16, 1.56, 34.77], [-9.49, 1.54, 34.37], [-12.35, 2.31, 33.76], [-1.44, 8.05, 33.22], [-12.37, 9.1, 33.13], [-13.15, 0.99, 32.95], [-13.52, 7.86, 32.7], [-0.24, 5.0, 32.66], [-2.38, 6.73, 32.66], [-11.33, 6.05, 32.34], [-10.93, 9.11, 32.17], [-0.9, 1.16, 32.03], [-13.01, 6.33, 32.12], [-10.07, 0.75, 31.52], [-11.94, 3.07, 30.95], [-8.9, 9.45, 30.8], [-10.8, 1.84, 30.38], [-0.78, 0.42, 30.52], [-12.86, 6.29, 30.38], [-1.76, 7.5, 29.93], [-1.97, 9.18, 29.84], [-0.62, 6.2, 29.57], [-7.47, 1.48, 48.64], [-4.15, 1.12, 48.01], [-4.05, 9.15, 48.5], [-5.9, 1.45, 48.18], [-2.94, 2.11, 48.37], [-13.08, 3.46, 48.17], [-2.06, 4.62, 47.82], [-0.44, 4.74, 47.57], [-3.22, 5.59, 47.04], [-6.05, 1.49, 46.36], [-2.75, 3.14, 47.09], [-4.05, 4.23, 46.4], [-4.4, 1.22, 46.2], [-0.11, 5.01, 45.89], [-2.46, 6.65, 45.88], [-2.08, 9.47, 45.89], [-1.64, 2.66, 45.77], [-5.51, 4.29, 45.47], [-3.74, 9.59, 45.37], [-0.91, 3.93, 44.83], [-2.63, 6.38, 44.21], [-13.44, 3.18, 43.81], [-1.98, 4.83, 43.82], [-5.41, 3.91, 43.73], [-3.63, 9.62, 43.65], [-6.24, 1.1, 43.35], [-6.59, 2.79, 43.09], [-4.88, 5.22, 42.72], [-4.88, 0.37, 42.53], [-2.01, 4.41, 42.15], [-1.67, 2.72, 41.9], [-3.63, 4.77, 41.59], [-0.84, 5.53, 41.5], [-1.99, 9.69, 41.41], [-4.31, 1.56, 41.39], [-2.63, 1.57, 41.0], [-5.51, 2.33, 40.39], [-3.78, 4.78, 39.86], [-5.56, 9.13, 39.82], [-6.32, 1.0, 39.6], [-2.13, 4.66, 39.31], [-2.44, 1.82, 39.29], [-4.73, 3.43, 39.29], [-13.56, 3.04, 39.27], [-4.04, 9.08, 38.98], [-7.85, 1.05, 38.76], [-1.49, 3.17, 38.72], [-3.22, 0.71, 38.19], [-4.91, 3.18, 37.59], [-2.03, 9.64, 37.2], [-4.28, 1.61, 37.18], [-7.69, 0.68, 37.07], [-1.35, 3.16, 36.99], [-3.95, 4.33, 36.69], [-4.3, 6.02, 36.43], [-7.16, 1.98, 36.06], [-2.59, 3.6, 35.86], [-4.3, 1.17, 35.49], [-3.95, 9.18, 35.24], [-5.92, 1.56, 34.93], [-3.18, 2.34, 34.82], [-13.42, 3.22, 34.76], [-2.02, 4.81, 34.77], [-0.35, 4.77, 34.35], [-3.17, 5.6, 33.73], [-6.03, 1.51, 33.2], [-3.31, 2.73, 33.12], [-3.93, 4.34, 32.79], [-4.39, 1.43, 32.64], [-4.68, 8.33, 32.67], [-6.96, 0.15, 32.7], [-2.05, 9.56, 32.62], [-1.82, 2.63, 32.26], [-5.04, 4.83, 31.48], [-3.7, 9.65, 32.13], [-0.95, 3.9, 31.44], [-2.64, 6.39, 30.96], [-13.54, 2.95, 30.63], [-1.68, 5.07, 30.39], [-5.26, 3.77, 30.22], [-3.62, 9.54, 30.34], [-6.32, 1.1, 30.14], [-6.47, 2.74, 30.57], [-5.2, 9.59, 29.72], [-12.04, 4.71, 48.64], [-8.72, 4.35, 48.01], [-8.62, 2.69, 48.5], [-10.48, 4.68, 48.18], [-7.51, 5.34, 48.37], [-3.94, 6.7, 48.17], [-6.63, 7.85, 47.82], [-5.01, 7.97, 47.57], [-7.79, 8.82, 47.04], [-10.62, 4.72, 46.36], [-7.32, 6.37, 47.09], [-8.62, 7.46, 46.4], [-8.97, 4.45, 46.2], [-4.68, 8.24, 45.89], [-7.03, 0.18, 45.88], [-6.66, 3.0, 45.89], [-6.21, 5.89, 45.77], [-10.08, 7.52, 45.47], [-8.31, 3.13, 45.37], [-5.48, 7.16, 44.83], [-7.21, 9.62, 44.21], [-4.3, 6.41, 43.81], [-6.55, 8.06, 43.82], [-9.98, 7.14, 43.73], [-8.2, 3.16, 43.65], [-10.81, 4.33, 43.35], [-11.16, 6.02, 43.09], [-9.45, 8.45, 42.72], [-9.45, 3.6, 42.53], [-6.58, 7.64, 42.15], [-6.24, 5.95, 41.9], [-8.2, 8.0, 41.59], [-5.41, 8.76, 41.5], [-6.57, 3.23, 41.41], [-8.88, 4.79, 41.39], [-7.2, 4.8, 41.0], [-10.08, 5.56, 40.39], [-8.35, 8.01, 39.86], [-10.13, 2.67, 39.82], [-10.89, 4.23, 39.6], [-6.7, 7.89, 39.31], [-7.02, 5.05, 39.29], [-9.3, 6.66, 39.29], [-4.41, 6.27, 39.27], [-8.61, 2.61, 38.98], [-12.42, 4.28, 38.76], [-6.06, 6.4, 38.72], [-7.79, 3.95, 38.19], [-9.49, 6.41, 37.59], [-6.6, 3.17, 37.2], [-8.85, 4.84, 37.18], [-12.26, 3.91, 37.07], [-5.92, 6.39, 36.99], [-8.53, 7.57, 36.69], [-8.87, 9.26, 36.43], [-11.73, 5.22, 36.06], [-7.17, 6.83, 35.86], [-8.87, 4.41, 35.49], [-8.52, 2.72, 35.24], [-10.5, 4.78, 34.92], [-7.73, 5.56, 34.8], [-4.26, 6.47, 34.75], [-6.58, 8.02, 34.74], [-4.91, 8.02, 34.34], [-7.78, 8.77, 33.74], [-10.64, 4.74, 33.19], [-7.82, 5.92, 33.08], [-8.53, 7.5, 32.78], [-8.97, 4.64, 32.67], [-9.34, 1.81, 32.69], [-11.58, 3.36, 32.64], [-6.71, 2.84, 32.37], [-6.33, 5.92, 32.16], [-9.65, 8.0, 31.49], [-8.37, 3.13, 32.2], [-5.47, 7.28, 31.49], [-7.25, 9.6, 31.01], [-4.3, 6.27, 30.77], [-6.21, 8.35, 30.37], [-9.95, 6.99, 30.17], [-8.21, 3.1, 30.39], [-10.94, 4.29, 30.05], [-11.15, 5.94, 30.55], [-9.77, 3.11, 29.9]], "largest_force_eV_per_A": 0.069}, "notes_on_the_results": {"warnings": ["Tl₂PtCl₆'s bare levels, and so the dipole, are those of its partly filled plane, and may be far from a real surface's. So may the line-up, where the crystals hardly bond.", "Alone, the slab of Si₃N₄ has states deep in its gap, as a face that isn't fully reconstructed does. Its bare levels, the dipole and the work may therefore be far from a real surface's, and so may the line-up where the crystals hardly bond.", "The joined cell has next to no gap in r²SCAN, so the offsets depend on how the states there are filled.", "The joined cell has rearranged, moving an atom of Cl in Tl₂PtCl₆ by 2.0 Å, and another search could end elsewhere.", "The crystals have begun to react or mix, and the values include that. These atoms have lost at least half of their shortest bonds to their own crystal, and are bonded to the other: 1 Cl of Tl₂PtCl₆ (from Pt to Si)."]}, "run_times": ["structure search with the learned potential PET-MAD and D3 (360 atoms): 1,753 s on 16 vCPUs (Intel Xeon).", "r²SCAN+rVV10 potentials and edges of a bulk crystal in our DFT code, 2 runs (9 to 28 atoms): 7 to 8 s each on 16 vCPUs (AMD EPYC).", "HSE06 band edges of a bulk crystal in our DFT code, 2 runs (9 to 28 atoms): 12 s each on 16 vCPUs (AMD EPYC).", "r²SCAN+rVV10 relaxation of a slab in our DFT code, 5 runs (108 to 360 atoms): 189 to 3,956 s each on 16 vCPUs (Intel Xeon).", "r²SCAN+rVV10 single point of a slab in our DFT code, 5 runs (108 to 360 atoms): 72 to 885 s each on 16 vCPUs (Intel Xeon)."]}